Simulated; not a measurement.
{"property": "how strain changes a point defect's energies", "host": "zinc-blende InP", "formula": "InP", "defect": "Mg on a site of In paired with an interstitial H", "symbol": "Mg_In–H_i", "method": "Plane-wave PAW DFT in our DFT code, in a supercell of 256 sites with one k-point away from Γ, Gaussian smearing of 0.01 eV and no symmetry, at 0 K and without vibrations, dispersion or spin–orbit coupling. Each charge starts from its own lowest site, structure and spin, which a search of many sites, rebonded shapes and random moves had found in r²SCAN and HSE06, without strain and with an older build. HSE06 relaxed the atoms to 0.005 eV/Å without strain, and to 0.01 at each strain of the series. DD-r²SCAN and r²SCAN each moved the atoms again, without strain. Each method has its own lattice and elastic constants, and its cutoff's middle is 510 eV in HSE06, 570 eV in DD-r²SCAN and 570 eV in r²SCAN. DD-r²SCAN is a dielectric-dependent global hybrid on r²SCAN, whose 10.3% of exact exchange is the inverse of r²SCAN's optical permittivity. Each relaxed cell was searched for lower electronic states. A strained one starts from the unstrained structure and magnetic order, so another form may come lower under strain. Dipoles come from the stress less the perfect supercell's, averaged over the defect's own symmetry.", "known_error": "Against measurements, and as a share of their mean size, HSE06 missed the volumes of 12 dopants in Si, Ge, GaAs and diamond by 20% on average, the pressure shifts of 16 levels in Si, Ge, GaAs and InP by 19%, and the traceless dipoles of 6 defects in Si and diamond by 26%, with every clear sign right. Most of those levels' shifts are largely the band's own. No other host was checked, and so no oxide or nitride.", "definitions": "Strain and stress are positive in tension. The conventional cell's a lies along x and its b in the plane of x and y, and tensors are listed as xx, yy, zz, yz, xz and xy. The elastic dipole is minus the formation energy's slope in the strain, with the atoms' chemical potentials fixed. The relaxation volume is that energy's slope in the pressure, where 1 Å³ is 6.24 meV/GPa. It's the crystal's change of volume at a fixed number of sites. An atom's listed neighbours are only its nearest, and may leave out bonds that are over about a tenth longer. Under biaxial strain the crystal is a film on the named plane with a free face, and under uniaxial stress a bar along the named direction with free sides, both by linear elasticity. Slopes are for the printed orientation under each equivalent plane or direction. The series takes at each sign the one that lowers the energy most, as if the defect could turn.", "notes": ["At a biaxial strain of -2% in HSE06, the charge 0 may have changed its form, as an atom moved 0.45 Å."], "host_crystal": {"space_group": "F-43m", "a_b_c_Å": {"HSE06": [5.902, 5.902, 5.902], "DD-r²SCAN": [5.892, 5.892, 5.892], "r²SCAN": [5.907, 5.907, 5.907]}, "volume_per_atom_Å3": {"HSE06": 25.7, "DD-r²SCAN": 25.57, "r²SCAN": 25.76}, "bulk_modulus_GPa": {"HSE06": 69, "DD-r²SCAN": 71, "r²SCAN": 68}, "elastic_constants_in_HSE06_GPa": {"C11": 100, "C12": 54, "C44": 47}, "band_gap_eV": {"HSE06": 1.36, "DD-r²SCAN": 1.53, "r²SCAN": 1.03}, "gap_under_pressure_meV_per_GPa": {"HSE06": 88.6, "DD-r²SCAN": 87.6, "r²SCAN": 85.4}}, "states": [{"charge": 0, "net_spin_μB": 0, "structure_in_HSE06": {"point_group_within_0.04_Å": "3m", "in_words": "One Mg has 1 H at 2.09 Å and 3 P at 2.46 Å, and lies 0.58 Å from a site of In, which in the perfect crystal has 4 neighbours at a mean 2.56 Å. One H lies between the sites, with 1 P at 1.41 Å. The host's other largest moves are P by 0.36 Å.", "nearest_atoms_Å": ["Mg -0.60 0.61 -0.60", "H 0.60 -0.61 0.60", "P 1.42 -1.41 1.42", "P 1.23 1.77 -1.76", "P -1.76 -1.23 -1.76", "P -1.76 1.77 1.23"]}, "Bader_charges_and_volumes_in_HSE06": "Mg +1.58 e and 7.4 Å³; H -0.60 e and 10.2 Å³; the perfect host's In +0.99 e and 21.4 Å³; the perfect host's P -0.99 e and 30.0 Å³", "elastic_dipole_eV": {"HSE06": [3.8, 3.8, 3.8, -0.3, 0.3, -0.3], "DD-r²SCAN": [3.8, 3.8, 3.8, -0.2, 0.2, -0.2], "r²SCAN": [3.6, 3.6, 3.6, -0.2, 0.2, -0.2]}, "relaxation_volume_Å3": {"HSE06": 8.8, "DD-r²SCAN": 8.5, "r²SCAN": 8.4}, "slopes_of_the_formation_energy": {"meV_per_%_of_biaxial_strain": {"(0 0 1), (0 1 0), (1 0 0)": {"HSE06": -35, "DD-r²SCAN": -34, "r²SCAN": -33}}, "meV_per_%_of_strain_under_uniaxial_stress": {"[1 1 0], [1 0 -1], [0 1 1]": {"HSE06": -15, "DD-r²SCAN": -15, "r²SCAN": -15}, "[1 -1 0], [0 1 -1], [1 0 1]": {"HSE06": -20, "DD-r²SCAN": -19, "r²SCAN": -18}}}}], "agreement_of_the_methods": "Each of the defect's volumes and slopes has 3 methods. Of the 4 that aren't close to zero, they agree on every sign, and their range is a median 6% of the largest size. With r²SCAN in VASP at 600 eV, on the same lattice, elastic constants and k-points, the relaxation volume of the charge 0 is 8.1 Å³ against 8.4, which differs by 1% of the host's volume per atom. Its dipole's components change by up to 0.2 eV and its principal values by 0.2, of at most 3.9.", "series_in_HSE06": {"hydrostatic_pressure": {"volume_change_%": [-1.5, 0.0, 1.5], "pressure_GPa": [1.08, 0.0, -1.0], "band_gap_eV": [1.456, 1.364, 1.272], "charge_0": {"change_in_formation_energy_meV": [57, 0, -57], "mean_distance_from_Mg_to_its_1_nearest_H_Å": [2.061, 2.086, 2.113], "mean_distance_from_H_to_its_1_nearest_P_Å": [1.407, 1.41, 1.412]}}, "biaxial_strain_on_(0 0 1)_unless_another_is_named": {"strain_%": [-2.0, -1.0, 0.0, 1.0, 2.0], "stress_GPa": [-2.05, -0.99, 0.0, 0.94, 1.82], "volume_change_per_unit_strain": 0.93, "band_gap_eV": [1.398, 1.384, 1.364, 1.24, 1.119], "charge_0": {"change_in_formation_energy_meV": [38, 28, 0, -40, -89], "mean_distance_from_Mg_to_its_1_nearest_H_Å": [2.058, 2.07, 2.086, 2.105, 2.125], "mean_distance_from_H_to_its_1_nearest_P_Å": [1.415, 1.411, 1.41, 1.412, 1.415]}}, "uniaxial_stress_along_[1 1 0]_unless_another_is_named": {"strain_%": [-1.0, 0.0, 1.0], "stress_GPa": [-0.97, 0.0, 0.94], "volume_change_per_unit_strain": 0.46, "band_gap_eV": [1.339, 1.364, 1.302], "charge_0": {"direction": ["[1 1 0]", null, "[1 -1 0]"], "change_in_formation_energy_meV": [14, 0, -25], "mean_distance_from_Mg_to_its_1_nearest_H_Å": [2.086, 2.086, 2.104], "mean_distance_from_H_to_its_1_nearest_P_Å": [1.41, 1.41, 1.412]}}}, "run_times": ["HSE06 relaxation and search for lower states of the perfect supercell, in our DFT code (256 atoms): 87 s on one H200.", "HSE06 relaxation and search for lower states, in our DFT code (257 atoms): 112 s on one H100.", "HSE06 relaxations and searches for lower states under strain of the perfect supercell, in our DFT code, 3 runs (256 atoms): 165 to 314 s each on one H200.", "HSE06 relaxations and searches for lower states under strain of the perfect supercell, in our DFT code (256 atoms): 186 s on one H100.", "HSE06 relaxations and searches for lower states under strain, in our DFT code (257 atoms): 869 s on one H100.", "DD-r²SCAN relaxation and search for lower states of the perfect supercell, in our DFT code (256 atoms): 119 s on one H200.", "DD-r²SCAN relaxation and search for lower states, in our DFT code (257 atoms): 147 s on one H100.", "r²SCAN relaxation and search for lower states of the perfect supercell, in our DFT code (256 atoms): 238 s on 32 vCPUs (AMD EPYC).", "r²SCAN relaxation and search for lower states, in our DFT code (257 atoms): 534 s on 32 vCPUs (AMD EPYC 9755)."]}